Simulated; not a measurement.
{"reaction": "TiCl4 + CH3CH(CH3)OH → Ti(CH3CH(CH3)O)Cl3 + HCl", "what": "Protolysis in the gas: the CH3CH(CH3)O of CH3CH(CH3)OH takes the place of Cl on Ti, and that leaves with its H.", "abbreviations": {"CH3CH(CH3)O": "isopropoxide"}, "about": "One reaction of two uncharged molecules in the gas. The first is a precursor for atomic layer or chemical vapour deposition, a fragment of one or the product of its earlier exchanges, and the other a co-reactant, etchant, by-product or radical that it may meet. Such reactions run where doses overlap, and are only analogues of those on a surface. The reaction was listed by rule, so the same pair may react faster in another way, and its molecules may never have been made. Each is taken as a monomer, though some, such as BH3 and many of Al's, dimerise. Formulas show which atoms are joined, and no multiple bonds.", "method": {"program": "PySCF 2.15.1, in Gaussian basis sets with density fitting. Elements beyond Kr have scalar-relativistic core potentials, and lighter ones no relativity.", "search": "The learned potential OrbMol-v2 searched each molecule's shapes, conformers and spins. It sought the path from random guesses with the bonds half made, and by drawing the free molecules together, and followed each saddle down on both sides. Isomers of one complex are taken to interconvert freely.", "structures": "The lowest few forms of each molecule and the lowest path's saddles were relaxed in ωB97X-D3(BJ), in def2-TZVP with def2-SVP on C and H. So were that path's intermediates, and the reactants' complex and the deepest one where the potential binds them by over 34 kJ/mol, in one whole spin. That functional also gave the harmonic vibrations (by finite differences), the dipoles, the Mayer bond orders and the Hirshfeld charges, whose free atoms are spherical, spin-restricted Hartree–Fock ones.", "energies": "Single points on those structures in def2-TZVPD, with no counterpoise correction. ωB97M-V is the main method, and each molecule has the spin that is lowest in it. Open shells are unrestricted, and so is a singlet saddle, pair's complex or molecule with a partly filled d shell, where ωB97X-D3(BJ) finds that lower. Those states were tested for stability only in that functional, from which the others start. The d⁰ molecules of Cr, Ru and Os were tested too, unless a doubt says otherwise, but are taken as open shells only where all four functionals prefer that by 8 kJ/mol or more, since exact exchange favours it. Other singlet molecules are restricted and untested. r²SCAN has no exact exchange, and usually puts barriers too low. Spin–orbit coupling is left out, but for the levels of free O, OH and halogen atoms, which are from separate first-order PBE0 runs in our DFT code.", "CCSD(T)": "On restricted Hartree–Fock orbitals with a frozen core, in def2-TZVPP, plus MP2's change on going to def2-QZVPP. It isn't extrapolated to a complete basis. Transition metals' outer s and p shells, and the d shells of Ga to Br and In to I, are correlated in these valence bases with no counterpoise correction, which overbinds their saddles and complexes (by up to 26 kJ/mol, or 39%, in a few tests in MP2).", "thermal_terms": "Ideal gases at 1 bar, of rigid rotors with unscaled harmonic vibrations, each in one conformer. The entropy of modes under about 100 cm⁻¹ is damped by Grimme's formula. All the methods share these terms.", "rates": "Transition-state theory from the free reactants over each saddle, with Eckart's tunnelling. That is in series with their meeting, as hard spheres 5 Å across, and with the products' parting, by detailed balance with such a meeting (or for a single product, with its falling apart at kT/h). They're forward rates, in the limit of high pressure, with any complex in a steady state. An error of 10 kJ/mol changes one eightfold at 300 °C. The shared entropies' error can be tenfold too, and isn't in the spread."}, "known_errors": ["Against measurements on small molecules, ωB97M-V missed three of our five marks. Its reaction enthalpies are off by 7 kJ/mol on average (8%) in 27 cases with no transition metal, which passed, and by 20 (24%) in 14 with one, which missed. Its 16 rates of abstraction are off threefold on average, which passed. Its 12 other rates are off twentyfold, and their changes between like cases by 106%, which missed. The worst are its only two of transition metals: Ti(NMe2)4 with NH3 is ten million times too slow, for no known reason, and Fe(CO)4 with H2, which changes spin, 20,000 times too fast. Its 20 activation energies are off by 7 kJ/mol (42%), which missed. In that order CCSD(T), which lacks that Ti case, is off by 6%, 16%, elevenfold, eightfold and 21%. Four more cases have no calculated rate. Nearly all the rates are of silanes and germanes, and none is of Mo, W, Ru, Rh or Ir, nor of an exchange between centres, a silylation, an addition to an oxo or a transfer of O.", "In 47 random cases with a rate, most of them small, a separate search from other random starts gave one over ten times higher in 1 (2%), by 300,000 times, and over ten times lower in 2.", "DFT refines only the potential's lowest saddle for a stage, unless that fails. "], "molecules": {"TiCl4": {"spin": "singlet", "reacting_bonds": ["Ti–Cl 2.16 Å, order 1.20"], "dipole_D": 0.0, "symmetry_number": 12}, "CH3CH(CH3)OH": {"spin": "singlet", "reacting_bonds": ["H–O 0.96 Å, order 0.98"], "dipole_D": 1.7, "symmetry_number": 1}, "Ti(CH3CH(CH3)O)Cl3": {"spin": "singlet", "reacting_bonds": ["Ti–O 1.71 Å, order 1.20"], "dipole_D": 4.3, "symmetry_number": 1}, "HCl": {"spin": "singlet", "reacting_bonds": ["H–Cl 1.28 Å, order 0.99"], "dipole_D": 1.26, "symmetry_number": 1}}, "reaction_enthalpy_at_298_K_kJ_mol": {"ωB97M-V": -29.2, "PW6B95-D3(BJ)": -24.2, "PBE0-D3(BJ)": -23.7, "r²SCAN-D4": -23.9, "CCSD(T)": -28.7, "range": "5.5 kJ/mol, 21% of their mean size", "signs": "agree"}, "of_which_zero_point_kJ_mol": -11.1, "reaction_entropy_at_298_K_J_mol_K": -7.7, "ωB97M-V_reaction_free_energy_at_1_bar_kJ_mol": {"100 °C": -25.4, "200 °C": -23.5, "300 °C": -21.5, "400 °C": -19.5}, "paths": [{"whole_spin": "singlet", "tries": 176, "path": "The lowest found. A lower one may exist.", "stages": [{"saddle_between": "the reactants' complex and the products' complex, by descents on the potential, whose saddle is like this one", "imaginary_mode_cm-1": "866i", "enthalpy_over_the_free_reactants_at_298_K_kJ_mol": {"ωB97M-V": 10.5, "PW6B95-D3(BJ)": 12.3, "PBE0-D3(BJ)": 4.5, "r²SCAN-D4": -0.6, "CCSD(T)": 11.9, "range": "12.9 kJ/mol, of values near zero", "signs": "too near zero to tell"}, "of_which_zero_point_kJ_mol": -10.8, "entropy_at_298_K_J_mol_K": -165.8, "parting": ["Ti–Cl 2.69 Å, order 0.48", "H–O 1.28 Å, order 0.31"], "forming": ["Ti–O 1.87 Å, order 0.77", "H–Cl 1.48 Å, order 0.60"], "charge_on_the_first_reactants_atoms_e": -0.13, "structure_Å": "Ti 0.00 0.00 0.00; Cl 0.98 1.93 0.19; Cl -0.28 0.46 -2.63; Cl -2.16 0.06 0.17; Cl 0.56 -0.93 1.90; C 2.00 -3.16 -2.05; H 2.13 -2.63 -3.01; H 2.83 -3.87 -1.93; H 1.05 -3.72 -2.08; C 1.99 -2.17 -0.89; H 1.84 -2.70 0.06; C 3.25 -1.31 -0.81; H 3.19 -0.62 0.04; H 3.37 -0.73 -1.74; H 4.13 -1.95 -0.68; O 0.84 -1.31 -1.04; H 0.49 -0.69 -2.10"}], "lowest_complexes_found": [{"what": "the reactants' complex", "enthalpy_over_the_free_reactants_at_298_K_kJ_mol": {"ωB97M-V": -55.0, "PW6B95-D3(BJ)": -53.6, "PBE0-D3(BJ)": -51.9, "r²SCAN-D4": -52.4, "range": "3.1 kJ/mol, 6% of their mean size", "signs": "agree"}, "entropy_at_298_K_J_mol_K": -161.5, "parting": ["Ti–Cl 2.22 Å, order 1.05", "H–O 0.97 Å, order 0.94"], "forming": ["Ti–O 2.18 Å, order 0.30", "H–Cl 2.58 Å, order 0.03"], "charge_on_the_first_reactants_atoms_e": -0.23}]}], "rates": {"°C": [100, 200, 300, 400], "log10_rate_constant_cm3_per_molecule_and_s": {"ωB97M-V": [-16.5, -16.2, -15.9, -15.7], "PW6B95-D3(BJ)": [-16.7, -16.3, -16.1, -15.9], "PBE0-D3(BJ)": [-15.7, -15.5, -15.4, -15.3], "r²SCAN-D4": [-15.1, -15.1, -15.0, -14.9], "CCSD(T)": [-16.7, -16.3, -16.0, -15.8], "range": [1.6, 1.2, 1.1, 1.0]}, "ωB97M-V_log10_chance_per_collision": [-7.0, -6.7, -6.5, -6.4], "ωB97M-V_limited_at_300_°C_by": "a saddle", "ωB97M-V_tunnelling_factor_at_the_highest_saddle": [1.6, 1.3, 1.2, 1.2]}, "run_times": ["search over shapes, conformers and spins, with the learned potential OrbMol-v2, 4 runs (2 to 15 atoms): 10 to 64 s each on 4 vCPUs (AMD EPYC, Intel Xeon).", "ωB97X-D3(BJ) relaxations and vibrations, and single points in four functionals, in PySCF, 2 runs (5 to 15 atoms): 186 to 1,521 s each on 8 vCPUs (AMD EPYC).", "ωB97X-D3(BJ) relaxations and vibrations, and single points in four functionals, in PySCF, 2 runs (2 to 12 atoms): 8 to 201 s each on 4 vCPUs (AMD EPYC).", "search for a reaction's path, with the learned potential OrbMol-v2, 2 runs (17 atoms): 386 to 507 s each on 16 vCPUs (AMD EPYC).", "ωB97X-D3(BJ) saddle search and vibrations, and single points in four functionals, in PySCF (17 atoms): 809 s on 16 vCPUs (AMD EPYC).", "ωB97X-D3(BJ) relaxation of a complex, its vibrations, and single points in four functionals, in PySCF (17 atoms): 955 s on 16 vCPUs (AMD EPYC).", "CCSD(T) in a triple-zeta basis, and MP2 in that and a quadruple-zeta one, in PySCF, 2 runs (15 to 17 atoms): 5,158 to 10,779 s each on 32 vCPUs (AMD EPYC).", "CCSD(T) in a triple-zeta basis, and MP2 in that and a quadruple-zeta one, in PySCF, 2 runs (5 to 12 atoms): 253 to 423 s each on 8 vCPUs (AMD EPYC, Intel Xeon).", "CCSD(T) in a triple-zeta basis, and MP2 in that and a quadruple-zeta one, in PySCF (2 atoms): 4 s on 4 vCPUs (AMD EPYC)."]}